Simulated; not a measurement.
{"series": "Thermal ALD on HfSi(210) with SiHCl3 and then H2", "what_changes": "the metal's precursor", "about": "These values are gathered from the members' own records, and the series may have further members that aren't given here. A pair of members is compared in the methods that have both. The methods disagree on it if two put it in opposite orders, each by more than any stated margin, and it's otherwise too close to tell if one is within that margin. Signs are counted likewise. A percentage is null where the mean size is within the margin. Agreement between methods doesn't show that they're right.", "quantities": [{"quantity": "the lowest temperature at which the film grows, limited or not, in K", "methods_and_checks": ["Our own mean-field simulations of thermal ALD on one face of the film, every 25 °C from 50 to 650 °C, with rate constants from plane-wave DFT: rev-vdW-DF2's structures and vibrations, and each functional's single points. Doses are 10 Pa of the precursor for 2 s and 100 Pa of each co-reactant for 10 s. optB88-vdW is close kin to rev-vdW-DF2, and RPBE has no dispersion, which can give a molecule a false barrier to landing. The model has only the film's own surface and buries free carbon only where a quantity says so, so it can miss the decomposition that ends a real window. It assumes that by-products never return, so that an uphill cycle can run, that a dose of Si or B limits itself, and that just one layer of a compound film can react in a cycle, and mixes freely. It also assumes that H and a co-reactant's own species don't crowd the precursor's, though in DFT's layers they do. Many windows rest on that, so a note gives rev-vdW-DF2's value with shared crowding where it differs. Each cycle has its own list of steps, whose choice can change a carbon-bearing precursor's growth hundreds of times, and decide whether there is any. A full layer can jam, since a step's products need their whole size in it, which can give a false lack of growth. Growth can be very sensitive to those sizes: making one residue 7% smaller cut one cycle's a hundredfold, and giving fragments that differ only in H their own sizes, in place of one, moved some onsets by over 200 K, in several functionals alike. Growth counts as the film's where it's near its composition, the precursor doesn't go on depositing with its residues, and no one foreign solid stays favoured, with over one atom a nm² of its foreign elements on the face, through all the doses (in unlimited growth, the precursor's) of the last cycle, or of most of the last ones where they swing. One usually is after some dose, so a real film may be impure. Growth doesn't count as self-limited where a longer dose of the precursor, or of a co-reactant with Al or Zn, was found to raise the deposit steeply, to several layers. All four functionals put every checked deposition from a halide, a carbonyl or RuO4 too far uphill, by about half of its enthalpy's mean size, so a lack of growth, or etching, may be false even where they agree. This model missed our pass mark against published processes (70% of each outcome right, and temperatures within 50 K, better than guessing their median and 75% in order). So did an earlier version, whose cases guided its changes. It ran at its own doses, on flat faces, and is fitted to no case, but wasn't built blind to any. Growth counted, self-limited or not, at any temperature that the paper tried, unless one foreign solid stayed favoured. The figures are rev-vdW-DF2's. Its new cases are too few for a pass. Of 6 processes that grew the metal, it grew it in 3, but all of those are just old cases with one more dose. In 6 that grew an oxide or a nitride, it grew no metal, but nothing else either. For 7 precursors, its temperatures of decomposition were a mean 219 K from the published ones (42% of the absolute temperature; +162 K with its sign), or 120 K (23%; +40 K) if their carbon can become graphite, against 85 K for guessing their median. Many of the published ones are only upper bounds, and one is disputed. On the old cases, which are no test of the changes, it grew the metal in 19 of the 24 that did (RPBE in 4, and rev-vdW-DF2 in 2 if every adsorbate crowds every other), and wrongly in 3 of the 11 that didn't. It was off by 78 K (16%; +58 K) in 18 lowest reported temperatures of growth, against 47 K for guessing, and by 267 K (50%; +255 K) in 8 of decomposition, or 126 K (24%; +37 K) with graphite, against 86 K. Temperatures outside 50 to 650 °C count as those ends, and without graphite 9 of the 15 precursors didn't decompose below 650 °C. Most of the processes that grew the metal burn the ligands of Ru, Rh or Ir, and none confirms the model's growth from a chloride, or of a silicide or an aluminide. The model also missed our pass mark on published processes for Co, Cu, Ni, Pt, W and four nitrides, with no silicide or aluminide among them. They were listed beforehand, but the model was then changed after runs on closely related cycles, and a few weren't calculated. In rev-vdW-DF2 it grew the metal in 13 of 15 that did (7 if every adsorbate crowds every other, and 4 in RPBE), though two of those were only a Cu precursor's own decomposition. The count stayed at 13 until more of nitrogen's steps were added, which made it 14, but that came after these results had been seen, so the gain is no test. It grew the metal in just 2 of 12 more that had been set aside as poorer tests. It grew a conducting nitride in 2 of 10 that did, and only from 450 °C. Of 28 that gave an oxide, another nitride or nothing, it wrongly grew the conductor in 11 (4 with that crowding), and nothing in 14. With O₂ or O₃ as the only co-reactant, all 12 processes of Co, Cu, Ni and W really gave oxides, but it gave the metal in 7. It was off by a mean 122 K (23% of the absolute temperature; +89 K with its sign) in 11 lowest reported temperatures of growth, most of all on the nitrides, against 79 K for guessing their median. In 11 temperatures of decomposition, many only bounds and none on Cu or Ni, it was off by 264 K (51%; +264 K), or 135 K (26%; +84 K) with graphite, against 66 K. Those figures count as 650 °C the 2 that didn't grow below that, and the 7 that didn't decompose (1 with graphite)."], "members": [{"member": "Hf(CH3)2Cp2", "note": "None up to 923 K in r²SCAN+rVV10 and RPBE. The cycles already deposit from 723 K in rev-vdW-DF2 (solid HfC), 823 K in r²SCAN+rVV10 (solid HfC) and 673 K in optB88-vdW (solid HfC), and only the favouring of that solid keeps this from counting. How much of it would form wasn't calculated. At 575 to 600 °C in rev-vdW-DF2; 500 °C in optB88-vdW the deposit's ratio of Si to Hf is over an eighth off 1, so some or all of it is another silicide or the metal, though it counts as HfSi. The precursor's carbon has no sink in the model's main runs, so any that stays shuts the face, and limits the growth by assumption. A lack of deposition by the precursor alone, or a window's upper end, is therefore no sign that it's stable. In the other limit, if its carbon can also become graphite with no barrier, which may be too easy, the precursor alone first goes on depositing at 575 °C in rev-vdW-DF2. Only bare C atoms and chains become graphite, so any other fragments can jam the face, and delay that by over 100 K. ", "rev-vdW-DF2": 848.0, "optB88-vdW": 773.0}, {"member": "Hf(CH3O)(MeCp)2(CH3)", "note": "None up to 923 K in rev-vdW-DF2, r²SCAN+rVV10, optB88-vdW and RPBE. The precursor's carbon has no sink in the model's main runs, so any that stays shuts the face, and limits the growth by assumption. A lack of deposition by the precursor alone, or a window's upper end, is therefore no sign that it's stable. In the other limit, if its carbon can also become graphite with no barrier, which may be too easy, the precursor alone first goes on depositing at 650 °C in rev-vdW-DF2. Only bare C atoms and chains become graphite, so any other fragments can jam the face, and delay that by over 100 K. "}, {"member": "Hf(N(CH3)2)3Cp", "note": "None up to 923 K in RPBE. The cycles already deposit from 723 K in rev-vdW-DF2 (solid HfC), 823 K in r²SCAN+rVV10 (solid HfC) and 698 K in optB88-vdW (solid HfC), and only the favouring of that solid keeps this from counting. How much of it would form wasn't calculated. At 550 to 600 °C in rev-vdW-DF2; 650 °C in r²SCAN+rVV10; 550 °C in optB88-vdW the deposit's ratio of Si to Hf is over an eighth off 1, so some or all of it is another silicide or the metal, though it counts as HfSi. The precursor's carbon has no sink in the model's main runs, so any that stays shuts the face, and limits the growth by assumption. A lack of deposition by the precursor alone, or a window's upper end, is therefore no sign that it's stable. In the other limit, if its carbon can also become graphite with no barrier, which may be too easy, the precursor alone first goes on depositing at 575 °C in rev-vdW-DF2. Only bare C atoms and chains become graphite, so any other fragments can jam the face, and delay that by over 100 K. ", "rev-vdW-DF2": 823.0, "r²SCAN+rVV10": 923.0, "optB88-vdW": 823.0}, {"member": "Hf(N(CH3)2)4", "note": "None up to 923 K in optB88-vdW and RPBE. With shared crowding, none. The cycles already deposit from 648 K in rev-vdW-DF2 (solid HfN) and 698 K in r²SCAN+rVV10 (solid HfN), and only the favouring of that solid keeps this from counting. How much of it would form wasn't calculated. At 550 to 650 °C in rev-vdW-DF2 the deposit's ratio of Si to Hf is over an eighth off 1, so some or all of it is another silicide or the metal, though it counts as HfSi. Any metal from the precursor by itself grows at this compound face's rates, though it would soon cover the face, so such growth may be false. The precursor's carbon has no sink in the model's main runs, so any that stays shuts the face, and limits the growth by assumption. A lack of deposition by the precursor alone, or a window's upper end, is therefore no sign that it's stable. In the other limit, if its carbon can also become graphite with no barrier, which may be too easy, the precursor alone first goes on depositing at 250 °C in rev-vdW-DF2. Only bare C atoms and chains become graphite, so any other fragments can jam the face, and delay that by over 100 K. Growth counts as self-limited at 425 to 650 °C in optB88-vdW, though it's unlimited at a lower temperature. Only thresholds tell the two apart, so it may still rise in step with the dose. Near or below the simulated amounts of N*, DFT's layers rebuild the face or react, so their saturation is unsure, and a real face may go on reacting.", "rev-vdW-DF2": 823.0, "r²SCAN+rVV10": 898.0}, {"member": "HfBr4", "note": "None up to 923 K in optB88-vdW and RPBE. At 525 to 550 °C in rev-vdW-DF2 the deposit's ratio of Si to Hf is over an eighth off 1, so some or all of it is another silicide or the metal, though it counts as HfSi. In rev-vdW-DF2 at 525 °C more of the metal goes into Hf5Si4 than into HfSi. It counts as the film because the whole deposit is within 9 at.% of its composition.", "rev-vdW-DF2": 798.0, "r²SCAN+rVV10": 848.0}, {"member": "HfCl4", "note": "None up to 923 K in rev-vdW-DF2, r²SCAN+rVV10, optB88-vdW and RPBE. In rev-vdW-DF2 at 200 to 225 °C a dose converts or removes nearly all of the main solid in the one layer within reach, so with a deeper reach it might go on."}, {"member": "HfCp2Cl2", "note": "None up to 923 K in rev-vdW-DF2, r²SCAN+rVV10, optB88-vdW and RPBE. The precursor's carbon has no sink in the model's main runs, so any that stays shuts the face, and limits the growth by assumption. A lack of deposition by the precursor alone, or a window's upper end, is therefore no sign that it's stable. In the other limit, if its carbon can also become graphite with no barrier, which may be too easy, the precursor alone first goes on depositing at 575 °C in rev-vdW-DF2. Only bare C atoms and chains become graphite, so any other fragments can jam the face, and delay that by over 100 K. In rev-vdW-DF2 at 200 to 225 °C a dose converts or removes nearly all of the main solid in the one layer within reach, so with a deeper reach it might go on."}, {"member": "HfCpCl3", "note": "None up to 923 K in rev-vdW-DF2, r²SCAN+rVV10, optB88-vdW and RPBE. With shared crowding, 923 K. The precursor's carbon has no sink in the model's main runs, so any that stays shuts the face, and limits the growth by assumption. A lack of deposition by the precursor alone, or a window's upper end, is therefore no sign that it's stable. In the other limit, if its carbon can also become graphite with no barrier, which may be too easy, the precursor alone first goes on depositing at 575 °C in rev-vdW-DF2. Only bare C atoms and chains become graphite, so any other fragments can jam the face, and delay that by over 100 K. In rev-vdW-DF2 at 200 to 225 °C a dose converts or removes nearly all of the main solid in the one layer within reach, so with a deeper reach it might go on."}, {"member": "HfF4", "note": "None up to 923 K in rev-vdW-DF2, optB88-vdW and RPBE. In rev-vdW-DF2 HfF4's dose is over 10,000 times its vapour pressure at 50 to 225 °C, so it would probably just condense there. The model doesn't let it, so any growth there may be false.", "r²SCAN+rVV10": 673.0}, {"member": "HfI4", "note": "With shared crowding, 798 K. At 525 to 600 °C in rev-vdW-DF2; 450 to 575 °C in optB88-vdW the deposit's ratio of Si to Hf is over an eighth off 1, so some or all of it is another silicide or the metal, though it counts as HfSi. ", "rev-vdW-DF2": 623.0, "r²SCAN+rVV10": 623.0, "optB88-vdW": 648.0, "RPBE": 723.0}], "agreement": {"all methods but RPBE": {"on_each_member's_sign": {"agree": 5, "disagree": 0}, "on_each_pair's_order": {"agree": 4, "disagree": 0, "too_close_to_tell": 4}}, "all methods": {"on_each_member's_sign": {"agree": 5, "disagree": 0}, "on_each_pair's_order": {"agree": 4, "disagree": 0, "too_close_to_tell": 4}}, "r²SCAN+rVV10 against rev-vdW-DF2": {"on_each_member's_sign": {"agree": 4, "disagree": 0}, "on_each_pair's_order": {"agree": 3, "disagree": 0, "too_close_to_tell": 3}, "mean_difference": 56.2, "mean_absolute_difference_as_percent_of_the_mean_size": 7.3, "mean_absolute_difference_in_changes_between_members_as_percent_of_their_mean_size": 52.0}, "optB88-vdW against rev-vdW-DF2": {"on_each_member's_sign": {"agree": 3, "disagree": 0}, "on_each_pair's_order": {"agree": 2, "disagree": 0, "too_close_to_tell": 1}, "mean_difference": -16.7, "mean_absolute_difference_as_percent_of_the_mean_size": 4.4, "mean_absolute_difference_in_changes_between_members_as_percent_of_their_mean_size": 44.4}}}, {"quantity": "the lowest temperature at which one dose of the precursor by itself leaves a C atom a nm² in broken ligands, in K", "methods_and_checks": ["Our own mean-field simulations of thermal ALD on one face of the film, every 25 °C from 50 to 650 °C, with rate constants from plane-wave DFT: rev-vdW-DF2's structures and vibrations, and each functional's single points. Doses are 10 Pa of the precursor for 2 s and 100 Pa of each co-reactant for 10 s. optB88-vdW is close kin to rev-vdW-DF2, and RPBE has no dispersion, which can give a molecule a false barrier to landing. The model has only the film's own surface and buries free carbon only where a quantity says so, so it can miss the decomposition that ends a real window. It assumes that by-products never return, so that an uphill cycle can run, that a dose of Si or B limits itself, and that just one layer of a compound film can react in a cycle, and mixes freely. It also assumes that H and a co-reactant's own species don't crowd the precursor's, though in DFT's layers they do. Many windows rest on that, so a note gives rev-vdW-DF2's value with shared crowding where it differs. Each cycle has its own list of steps, whose choice can change a carbon-bearing precursor's growth hundreds of times, and decide whether there is any. A full layer can jam, since a step's products need their whole size in it, which can give a false lack of growth. Growth can be very sensitive to those sizes: making one residue 7% smaller cut one cycle's a hundredfold, and giving fragments that differ only in H their own sizes, in place of one, moved some onsets by over 200 K, in several functionals alike. Growth counts as the film's where it's near its composition, the precursor doesn't go on depositing with its residues, and no one foreign solid stays favoured, with over one atom a nm² of its foreign elements on the face, through all the doses (in unlimited growth, the precursor's) of the last cycle, or of most of the last ones where they swing. One usually is after some dose, so a real film may be impure. Growth doesn't count as self-limited where a longer dose of the precursor, or of a co-reactant with Al or Zn, was found to raise the deposit steeply, to several layers. All four functionals put every checked deposition from a halide, a carbonyl or RuO4 too far uphill, by about half of its enthalpy's mean size, so a lack of growth, or etching, may be false even where they agree. This model missed our pass mark against published processes (70% of each outcome right, and temperatures within 50 K, better than guessing their median and 75% in order). So did an earlier version, whose cases guided its changes. It ran at its own doses, on flat faces, and is fitted to no case, but wasn't built blind to any. Growth counted, self-limited or not, at any temperature that the paper tried, unless one foreign solid stayed favoured. The figures are rev-vdW-DF2's. Its new cases are too few for a pass. Of 6 processes that grew the metal, it grew it in 3, but all of those are just old cases with one more dose. In 6 that grew an oxide or a nitride, it grew no metal, but nothing else either. For 7 precursors, its temperatures of decomposition were a mean 219 K from the published ones (42% of the absolute temperature; +162 K with its sign), or 120 K (23%; +40 K) if their carbon can become graphite, against 85 K for guessing their median. Many of the published ones are only upper bounds, and one is disputed. On the old cases, which are no test of the changes, it grew the metal in 19 of the 24 that did (RPBE in 4, and rev-vdW-DF2 in 2 if every adsorbate crowds every other), and wrongly in 3 of the 11 that didn't. It was off by 78 K (16%; +58 K) in 18 lowest reported temperatures of growth, against 47 K for guessing, and by 267 K (50%; +255 K) in 8 of decomposition, or 126 K (24%; +37 K) with graphite, against 86 K. Temperatures outside 50 to 650 °C count as those ends, and without graphite 9 of the 15 precursors didn't decompose below 650 °C. Most of the processes that grew the metal burn the ligands of Ru, Rh or Ir, and none confirms the model's growth from a chloride, or of a silicide or an aluminide. The model also missed our pass mark on published processes for Co, Cu, Ni, Pt, W and four nitrides, with no silicide or aluminide among them. They were listed beforehand, but the model was then changed after runs on closely related cycles, and a few weren't calculated. In rev-vdW-DF2 it grew the metal in 13 of 15 that did (7 if every adsorbate crowds every other, and 4 in RPBE), though two of those were only a Cu precursor's own decomposition. The count stayed at 13 until more of nitrogen's steps were added, which made it 14, but that came after these results had been seen, so the gain is no test. It grew the metal in just 2 of 12 more that had been set aside as poorer tests. It grew a conducting nitride in 2 of 10 that did, and only from 450 °C. Of 28 that gave an oxide, another nitride or nothing, it wrongly grew the conductor in 11 (4 with that crowding), and nothing in 14. With O₂ or O₃ as the only co-reactant, all 12 processes of Co, Cu, Ni and W really gave oxides, but it gave the metal in 7. It was off by a mean 122 K (23% of the absolute temperature; +89 K with its sign) in 11 lowest reported temperatures of growth, most of all on the nitrides, against 79 K for guessing their median. In 11 temperatures of decomposition, many only bounds and none on Cu or Ni, it was off by 264 K (51%; +264 K), or 135 K (26%; +84 K) with graphite, against 66 K. Those figures count as 650 °C the 2 that didn't grow below that, and the 7 that didn't decompose (1 with graphite)."], "members": [{"member": "Hf(CH3)2Cp2", "note": "None up to 923 K in RPBE. Perhaps lower in optB88-vdW. With shared crowding, 373 K. The precursor's carbon has no sink in the model's main runs, so any that stays shuts the face, and limits the growth by assumption. A lack of deposition by the precursor alone, or a window's upper end, is therefore no sign that it's stable. In the other limit, if its carbon can also become graphite with no barrier, which may be too easy, the precursor alone first goes on depositing at 575 °C in rev-vdW-DF2. Only bare C atoms and chains become graphite, so any other fragments can jam the face, and delay that by over 100 K."}, {"member": "Hf(CH3O)(MeCp)2(CH3)", "note": "None up to 923 K in RPBE. Perhaps lower in rev-vdW-DF2. With shared crowding, 373 K. The precursor's carbon has no sink in the model's main runs, so any that stays shuts the face, and limits the growth by assumption. A lack of deposition by the precursor alone, or a window's upper end, is therefore no sign that it's stable. In the other limit, if its carbon can also become graphite with no barrier, which may be too easy, the precursor alone first goes on depositing at 650 °C in rev-vdW-DF2. Only bare C atoms and chains become graphite, so any other fragments can jam the face, and delay that by over 100 K.", "optB88-vdW": 373.0}, {"member": "Hf(N(CH3)2)3Cp", "note": "None up to 923 K in RPBE. Perhaps lower in rev-vdW-DF2. The precursor's carbon has no sink in the model's main runs, so any that stays shuts the face, and limits the growth by assumption. A lack of deposition by the precursor alone, or a window's upper end, is therefore no sign that it's stable. In the other limit, if its carbon can also become graphite with no barrier, which may be too easy, the precursor alone first goes on depositing at 575 °C in rev-vdW-DF2. Only bare C atoms and chains become graphite, so any other fragments can jam the face, and delay that by over 100 K.", "r²SCAN+rVV10": 423.0}, {"member": "Hf(N(CH3)2)4", "note": "None up to 923 K in RPBE. Perhaps lower in rev-vdW-DF2, r²SCAN+rVV10 and optB88-vdW. With shared crowding, 473 K. Any metal from the precursor by itself grows at this compound face's rates, though it would soon cover the face, so such growth may be false. The precursor's carbon has no sink in the model's main runs, so any that stays shuts the face, and limits the growth by assumption. A lack of deposition by the precursor alone, or a window's upper end, is therefore no sign that it's stable. In the other limit, if its carbon can also become graphite with no barrier, which may be too easy, the precursor alone first goes on depositing at 250 °C in rev-vdW-DF2. Only bare C atoms and chains become graphite, so any other fragments can jam the face, and delay that by over 100 K. Near or below the simulated amounts of N*, DFT's layers rebuild the face or react, so their saturation is unsure, and a real face may go on reacting."}, {"member": "HfCp2Cl2", "note": "Perhaps lower in r²SCAN+rVV10 and optB88-vdW. With shared crowding, 373 K. The precursor's carbon has no sink in the model's main runs, so any that stays shuts the face, and limits the growth by assumption. A lack of deposition by the precursor alone, or a window's upper end, is therefore no sign that it's stable. In the other limit, if its carbon can also become graphite with no barrier, which may be too easy, the precursor alone first goes on depositing at 575 °C in rev-vdW-DF2. Only bare C atoms and chains become graphite, so any other fragments can jam the face, and delay that by over 100 K.", "RPBE": 723.0}, {"member": "HfCpCl3", "note": "None up to 923 K in RPBE. Perhaps lower in rev-vdW-DF2, r²SCAN+rVV10 and optB88-vdW. The precursor's carbon has no sink in the model's main runs, so any that stays shuts the face, and limits the growth by assumption. A lack of deposition by the precursor alone, or a window's upper end, is therefore no sign that it's stable. In the other limit, if its carbon can also become graphite with no barrier, which may be too easy, the precursor alone first goes on depositing at 575 °C in rev-vdW-DF2. Only bare C atoms and chains become graphite, so any other fragments can jam the face, and delay that by over 100 K."}]}, {"quantity": "the lowest temperature at which the precursor by itself goes on depositing if its carbon can also become graphite with no barrier, in K", "methods_and_checks": ["Our own mean-field simulations of thermal ALD on one face of the film, every 25 °C from 50 to 650 °C, with rate constants from plane-wave DFT: rev-vdW-DF2's structures and vibrations, and each functional's single points. Doses are 10 Pa of the precursor for 2 s and 100 Pa of each co-reactant for 10 s. optB88-vdW is close kin to rev-vdW-DF2, and RPBE has no dispersion, which can give a molecule a false barrier to landing. The model has only the film's own surface and buries free carbon only where a quantity says so, so it can miss the decomposition that ends a real window. It assumes that by-products never return, so that an uphill cycle can run, that a dose of Si or B limits itself, and that just one layer of a compound film can react in a cycle, and mixes freely. It also assumes that H and a co-reactant's own species don't crowd the precursor's, though in DFT's layers they do. Many windows rest on that, so a note gives rev-vdW-DF2's value with shared crowding where it differs. Each cycle has its own list of steps, whose choice can change a carbon-bearing precursor's growth hundreds of times, and decide whether there is any. A full layer can jam, since a step's products need their whole size in it, which can give a false lack of growth. Growth can be very sensitive to those sizes: making one residue 7% smaller cut one cycle's a hundredfold, and giving fragments that differ only in H their own sizes, in place of one, moved some onsets by over 200 K, in several functionals alike. Growth counts as the film's where it's near its composition, the precursor doesn't go on depositing with its residues, and no one foreign solid stays favoured, with over one atom a nm² of its foreign elements on the face, through all the doses (in unlimited growth, the precursor's) of the last cycle, or of most of the last ones where they swing. One usually is after some dose, so a real film may be impure. Growth doesn't count as self-limited where a longer dose of the precursor, or of a co-reactant with Al or Zn, was found to raise the deposit steeply, to several layers. All four functionals put every checked deposition from a halide, a carbonyl or RuO4 too far uphill, by about half of its enthalpy's mean size, so a lack of growth, or etching, may be false even where they agree. This model missed our pass mark against published processes (70% of each outcome right, and temperatures within 50 K, better than guessing their median and 75% in order). So did an earlier version, whose cases guided its changes. It ran at its own doses, on flat faces, and is fitted to no case, but wasn't built blind to any. Growth counted, self-limited or not, at any temperature that the paper tried, unless one foreign solid stayed favoured. The figures are rev-vdW-DF2's. Its new cases are too few for a pass. Of 6 processes that grew the metal, it grew it in 3, but all of those are just old cases with one more dose. In 6 that grew an oxide or a nitride, it grew no metal, but nothing else either. For 7 precursors, its temperatures of decomposition were a mean 219 K from the published ones (42% of the absolute temperature; +162 K with its sign), or 120 K (23%; +40 K) if their carbon can become graphite, against 85 K for guessing their median. Many of the published ones are only upper bounds, and one is disputed. On the old cases, which are no test of the changes, it grew the metal in 19 of the 24 that did (RPBE in 4, and rev-vdW-DF2 in 2 if every adsorbate crowds every other), and wrongly in 3 of the 11 that didn't. It was off by 78 K (16%; +58 K) in 18 lowest reported temperatures of growth, against 47 K for guessing, and by 267 K (50%; +255 K) in 8 of decomposition, or 126 K (24%; +37 K) with graphite, against 86 K. Temperatures outside 50 to 650 °C count as those ends, and without graphite 9 of the 15 precursors didn't decompose below 650 °C. Most of the processes that grew the metal burn the ligands of Ru, Rh or Ir, and none confirms the model's growth from a chloride, or of a silicide or an aluminide. The model also missed our pass mark on published processes for Co, Cu, Ni, Pt, W and four nitrides, with no silicide or aluminide among them. They were listed beforehand, but the model was then changed after runs on closely related cycles, and a few weren't calculated. In rev-vdW-DF2 it grew the metal in 13 of 15 that did (7 if every adsorbate crowds every other, and 4 in RPBE), though two of those were only a Cu precursor's own decomposition. The count stayed at 13 until more of nitrogen's steps were added, which made it 14, but that came after these results had been seen, so the gain is no test. It grew the metal in just 2 of 12 more that had been set aside as poorer tests. It grew a conducting nitride in 2 of 10 that did, and only from 450 °C. Of 28 that gave an oxide, another nitride or nothing, it wrongly grew the conductor in 11 (4 with that crowding), and nothing in 14. With O₂ or O₃ as the only co-reactant, all 12 processes of Co, Cu, Ni and W really gave oxides, but it gave the metal in 7. It was off by a mean 122 K (23% of the absolute temperature; +89 K with its sign) in 11 lowest reported temperatures of growth, most of all on the nitrides, against 79 K for guessing their median. In 11 temperatures of decomposition, many only bounds and none on Cu or Ni, it was off by 264 K (51%; +264 K), or 135 K (26%; +84 K) with graphite, against 66 K. Those figures count as 650 °C the 2 that didn't grow below that, and the 7 that didn't decompose (1 with graphite)."], "members": [{"member": "Hf(CH3)2Cp2", "note": "No temperature can be given in r²SCAN+rVV10 and RPBE. With shared crowding, 873 K. The precursor's carbon has no sink in the model's main runs, so any that stays shuts the face, and limits the growth by assumption. A lack of deposition by the precursor alone, or a window's upper end, is therefore no sign that it's stable. In the other limit, if its carbon can also become graphite with no barrier, which may be too easy, the precursor alone first goes on depositing at 575 °C in rev-vdW-DF2. Only bare C atoms and chains become graphite, so any other fragments can jam the face, and delay that by over 100 K.", "rev-vdW-DF2": 848.0, "optB88-vdW": 823.0}, {"member": "Hf(CH3O)(MeCp)2(CH3)", "note": "No temperature can be given in r²SCAN+rVV10 and RPBE. The precursor's carbon has no sink in the model's main runs, so any that stays shuts the face, and limits the growth by assumption. A lack of deposition by the precursor alone, or a window's upper end, is therefore no sign that it's stable. In the other limit, if its carbon can also become graphite with no barrier, which may be too easy, the precursor alone first goes on depositing at 650 °C in rev-vdW-DF2. Only bare C atoms and chains become graphite, so any other fragments can jam the face, and delay that by over 100 K.", "rev-vdW-DF2": 923.0, "optB88-vdW": 898.0}, {"member": "Hf(N(CH3)2)3Cp", "note": "No temperature can be given in RPBE. The precursor's carbon has no sink in the model's main runs, so any that stays shuts the face, and limits the growth by assumption. A lack of deposition by the precursor alone, or a window's upper end, is therefore no sign that it's stable. In the other limit, if its carbon can also become graphite with no barrier, which may be too easy, the precursor alone first goes on depositing at 575 °C in rev-vdW-DF2. Only bare C atoms and chains become graphite, so any other fragments can jam the face, and delay that by over 100 K.", "rev-vdW-DF2": 848.0, "r²SCAN+rVV10": 923.0, "optB88-vdW": 798.0}, {"member": "Hf(N(CH3)2)4", "note": "No temperature can be given in RPBE. With shared crowding, 548 K. Any metal from the precursor by itself grows at this compound face's rates, though it would soon cover the face, so such growth may be false. The precursor's carbon has no sink in the model's main runs, so any that stays shuts the face, and limits the growth by assumption. A lack of deposition by the precursor alone, or a window's upper end, is therefore no sign that it's stable. In the other limit, if its carbon can also become graphite with no barrier, which may be too easy, the precursor alone first goes on depositing at 250 °C in rev-vdW-DF2. Only bare C atoms and chains become graphite, so any other fragments can jam the face, and delay that by over 100 K. Near or below the simulated amounts of N*, DFT's layers rebuild the face or react, so their saturation is unsure, and a real face may go on reacting.", "rev-vdW-DF2": 523.0, "r²SCAN+rVV10": 623.0, "optB88-vdW": 548.0}, {"member": "HfCp2Cl2", "note": "No temperature can be given in r²SCAN+rVV10. With shared crowding, 798 K. The precursor's carbon has no sink in the model's main runs, so any that stays shuts the face, and limits the growth by assumption. A lack of deposition by the precursor alone, or a window's upper end, is therefore no sign that it's stable. In the other limit, if its carbon can also become graphite with no barrier, which may be too easy, the precursor alone first goes on depositing at 575 °C in rev-vdW-DF2. Only bare C atoms and chains become graphite, so any other fragments can jam the face, and delay that by over 100 K.", "rev-vdW-DF2": 848.0, "optB88-vdW": 748.0, "RPBE": 823.0}, {"member": "HfCpCl3", "note": "No temperature can be given in r²SCAN+rVV10 and RPBE. The precursor's carbon has no sink in the model's main runs, so any that stays shuts the face, and limits the growth by assumption. A lack of deposition by the precursor alone, or a window's upper end, is therefore no sign that it's stable. In the other limit, if its carbon can also become graphite with no barrier, which may be too easy, the precursor alone first goes on depositing at 575 °C in rev-vdW-DF2. Only bare C atoms and chains become graphite, so any other fragments can jam the face, and delay that by over 100 K.", "rev-vdW-DF2": 848.0, "optB88-vdW": 798.0}], "agreement": {"all methods but RPBE": {"on_each_member's_sign": {"agree": 6, "disagree": 0}, "on_each_pair's_order": {"agree": 9, "disagree": 0, "too_close_to_tell": 6}}, "all methods": {"on_each_member's_sign": {"agree": 6, "disagree": 0}, "on_each_pair's_order": {"agree": 9, "disagree": 0, "too_close_to_tell": 6}}, "optB88-vdW against rev-vdW-DF2": {"on_each_member's_sign": {"agree": 6, "disagree": 0}, "on_each_pair's_order": {"agree": 9, "disagree": 0, "too_close_to_tell": 6}, "mean_difference": -37.5, "mean_absolute_difference_as_percent_of_the_mean_size": 5.7, "mean_absolute_difference_in_changes_between_members_as_percent_of_their_mean_size": 36.2}, "r²SCAN+rVV10 against rev-vdW-DF2": {"on_each_member's_sign": {"agree": 2, "disagree": 0}, "on_each_pair's_order": {"agree": 1, "disagree": 0}, "mean_difference": 87.5, "mean_absolute_difference_as_percent_of_the_mean_size": 12.8, "mean_absolute_difference_in_changes_between_members_as_percent_of_their_mean_size": 7.7}}}, {"quantity": "the width of the film's window of self-limited growth up to 400 °C, in K (25 for each temperature in it)", "methods_and_checks": ["Our own mean-field simulations of thermal ALD on one face of the film, every 25 °C from 50 to 650 °C, with rate constants from plane-wave DFT: rev-vdW-DF2's structures and vibrations, and each functional's single points. Doses are 10 Pa of the precursor for 2 s and 100 Pa of each co-reactant for 10 s. optB88-vdW is close kin to rev-vdW-DF2, and RPBE has no dispersion, which can give a molecule a false barrier to landing. The model has only the film's own surface and buries free carbon only where a quantity says so, so it can miss the decomposition that ends a real window. It assumes that by-products never return, so that an uphill cycle can run, that a dose of Si or B limits itself, and that just one layer of a compound film can react in a cycle, and mixes freely. It also assumes that H and a co-reactant's own species don't crowd the precursor's, though in DFT's layers they do. Many windows rest on that, so a note gives rev-vdW-DF2's value with shared crowding where it differs. Each cycle has its own list of steps, whose choice can change a carbon-bearing precursor's growth hundreds of times, and decide whether there is any. A full layer can jam, since a step's products need their whole size in it, which can give a false lack of growth. Growth can be very sensitive to those sizes: making one residue 7% smaller cut one cycle's a hundredfold, and giving fragments that differ only in H their own sizes, in place of one, moved some onsets by over 200 K, in several functionals alike. Growth counts as the film's where it's near its composition, the precursor doesn't go on depositing with its residues, and no one foreign solid stays favoured, with over one atom a nm² of its foreign elements on the face, through all the doses (in unlimited growth, the precursor's) of the last cycle, or of most of the last ones where they swing. One usually is after some dose, so a real film may be impure. Growth doesn't count as self-limited where a longer dose of the precursor, or of a co-reactant with Al or Zn, was found to raise the deposit steeply, to several layers. All four functionals put every checked deposition from a halide, a carbonyl or RuO4 too far uphill, by about half of its enthalpy's mean size, so a lack of growth, or etching, may be false even where they agree. This model missed our pass mark against published processes (70% of each outcome right, and temperatures within 50 K, better than guessing their median and 75% in order). So did an earlier version, whose cases guided its changes. It ran at its own doses, on flat faces, and is fitted to no case, but wasn't built blind to any. Growth counted, self-limited or not, at any temperature that the paper tried, unless one foreign solid stayed favoured. The figures are rev-vdW-DF2's. Its new cases are too few for a pass. Of 6 processes that grew the metal, it grew it in 3, but all of those are just old cases with one more dose. In 6 that grew an oxide or a nitride, it grew no metal, but nothing else either. For 7 precursors, its temperatures of decomposition were a mean 219 K from the published ones (42% of the absolute temperature; +162 K with its sign), or 120 K (23%; +40 K) if their carbon can become graphite, against 85 K for guessing their median. Many of the published ones are only upper bounds, and one is disputed. On the old cases, which are no test of the changes, it grew the metal in 19 of the 24 that did (RPBE in 4, and rev-vdW-DF2 in 2 if every adsorbate crowds every other), and wrongly in 3 of the 11 that didn't. It was off by 78 K (16%; +58 K) in 18 lowest reported temperatures of growth, against 47 K for guessing, and by 267 K (50%; +255 K) in 8 of decomposition, or 126 K (24%; +37 K) with graphite, against 86 K. Temperatures outside 50 to 650 °C count as those ends, and without graphite 9 of the 15 precursors didn't decompose below 650 °C. Most of the processes that grew the metal burn the ligands of Ru, Rh or Ir, and none confirms the model's growth from a chloride, or of a silicide or an aluminide. The model also missed our pass mark on published processes for Co, Cu, Ni, Pt, W and four nitrides, with no silicide or aluminide among them. They were listed beforehand, but the model was then changed after runs on closely related cycles, and a few weren't calculated. In rev-vdW-DF2 it grew the metal in 13 of 15 that did (7 if every adsorbate crowds every other, and 4 in RPBE), though two of those were only a Cu precursor's own decomposition. The count stayed at 13 until more of nitrogen's steps were added, which made it 14, but that came after these results had been seen, so the gain is no test. It grew the metal in just 2 of 12 more that had been set aside as poorer tests. It grew a conducting nitride in 2 of 10 that did, and only from 450 °C. Of 28 that gave an oxide, another nitride or nothing, it wrongly grew the conductor in 11 (4 with that crowding), and nothing in 14. With O₂ or O₃ as the only co-reactant, all 12 processes of Co, Cu, Ni and W really gave oxides, but it gave the metal in 7. It was off by a mean 122 K (23% of the absolute temperature; +89 K with its sign) in 11 lowest reported temperatures of growth, most of all on the nitrides, against 79 K for guessing their median. In 11 temperatures of decomposition, many only bounds and none on Cu or Ni, it was off by 264 K (51%; +264 K), or 135 K (26%; +84 K) with graphite, against 66 K. Those figures count as 650 °C the 2 that didn't grow below that, and the 7 that didn't decompose (1 with graphite)."], "members": [{"member": "Hf(CH3)2Cp2", "note": "At 575 to 600 °C in rev-vdW-DF2; 500 °C in optB88-vdW the deposit's ratio of Si to Hf is over an eighth off 1, so some or all of it is another silicide or the metal, though it counts as HfSi. The precursor's carbon has no sink in the model's main runs, so any that stays shuts the face, and limits the growth by assumption. A lack of deposition by the precursor alone, or a window's upper end, is therefore no sign that it's stable. In the other limit, if its carbon can also become graphite with no barrier, which may be too easy, the precursor alone first goes on depositing at 575 °C in rev-vdW-DF2. Only bare C atoms and chains become graphite, so any other fragments can jam the face, and delay that by over 100 K. ", "rev-vdW-DF2": 0.0, "r²SCAN+rVV10": 0.0, "optB88-vdW": 0.0, "RPBE": 0.0}, {"member": "Hf(CH3O)(MeCp)2(CH3)", "note": "The precursor's carbon has no sink in the model's main runs, so any that stays shuts the face, and limits the growth by assumption. A lack of deposition by the precursor alone, or a window's upper end, is therefore no sign that it's stable. In the other limit, if its carbon can also become graphite with no barrier, which may be too easy, the precursor alone first goes on depositing at 650 °C in rev-vdW-DF2. Only bare C atoms and chains become graphite, so any other fragments can jam the face, and delay that by over 100 K. ", "rev-vdW-DF2": 0.0, "r²SCAN+rVV10": 0.0, "optB88-vdW": 0.0, "RPBE": 0.0}, {"member": "Hf(N(CH3)2)3Cp", "note": "At 550 to 600 °C in rev-vdW-DF2; 650 °C in r²SCAN+rVV10; 550 °C in optB88-vdW the deposit's ratio of Si to Hf is over an eighth off 1, so some or all of it is another silicide or the metal, though it counts as HfSi. The precursor's carbon has no sink in the model's main runs, so any that stays shuts the face, and limits the growth by assumption. A lack of deposition by the precursor alone, or a window's upper end, is therefore no sign that it's stable. In the other limit, if its carbon can also become graphite with no barrier, which may be too easy, the precursor alone first goes on depositing at 575 °C in rev-vdW-DF2. Only bare C atoms and chains become graphite, so any other fragments can jam the face, and delay that by over 100 K. ", "rev-vdW-DF2": 0.0, "r²SCAN+rVV10": 0.0, "optB88-vdW": 0.0, "RPBE": 0.0}, {"member": "Hf(N(CH3)2)4", "note": "At 550 to 650 °C in rev-vdW-DF2 the deposit's ratio of Si to Hf is over an eighth off 1, so some or all of it is another silicide or the metal, though it counts as HfSi. Any metal from the precursor by itself grows at this compound face's rates, though it would soon cover the face, so such growth may be false. The precursor's carbon has no sink in the model's main runs, so any that stays shuts the face, and limits the growth by assumption. A lack of deposition by the precursor alone, or a window's upper end, is therefore no sign that it's stable. In the other limit, if its carbon can also become graphite with no barrier, which may be too easy, the precursor alone first goes on depositing at 250 °C in rev-vdW-DF2. Only bare C atoms and chains become graphite, so any other fragments can jam the face, and delay that by over 100 K. Growth counts as self-limited at 425 to 650 °C in optB88-vdW, though it's unlimited at a lower temperature. Only thresholds tell the two apart, so it may still rise in step with the dose. Near or below the simulated amounts of N*, DFT's layers rebuild the face or react, so their saturation is unsure, and a real face may go on reacting.", "rev-vdW-DF2": 0.0, "r²SCAN+rVV10": 0.0, "optB88-vdW": 0.0, "RPBE": 0.0}, {"member": "HfBr4", "note": "At 525 to 550 °C in rev-vdW-DF2 the deposit's ratio of Si to Hf is over an eighth off 1, so some or all of it is another silicide or the metal, though it counts as HfSi. In rev-vdW-DF2 at 525 °C more of the metal goes into Hf5Si4 than into HfSi. It counts as the film because the whole deposit is within 9 at.% of its composition.", "rev-vdW-DF2": 0.0, "r²SCAN+rVV10": 0.0, "optB88-vdW": 0.0, "RPBE": 0.0}, {"member": "HfCl4", "note": "In rev-vdW-DF2 at 200 to 225 °C a dose converts or removes nearly all of the main solid in the one layer within reach, so with a deeper reach it might go on.", "rev-vdW-DF2": 0.0, "r²SCAN+rVV10": 0.0, "optB88-vdW": 0.0, "RPBE": 0.0}, {"member": "HfCp2Cl2", "note": "The precursor's carbon has no sink in the model's main runs, so any that stays shuts the face, and limits the growth by assumption. A lack of deposition by the precursor alone, or a window's upper end, is therefore no sign that it's stable. In the other limit, if its carbon can also become graphite with no barrier, which may be too easy, the precursor alone first goes on depositing at 575 °C in rev-vdW-DF2. Only bare C atoms and chains become graphite, so any other fragments can jam the face, and delay that by over 100 K. In rev-vdW-DF2 at 200 to 225 °C a dose converts or removes nearly all of the main solid in the one layer within reach, so with a deeper reach it might go on.", "rev-vdW-DF2": 0.0, "r²SCAN+rVV10": 0.0, "optB88-vdW": 0.0, "RPBE": 0.0}, {"member": "HfCpCl3", "note": "The precursor's carbon has no sink in the model's main runs, so any that stays shuts the face, and limits the growth by assumption. A lack of deposition by the precursor alone, or a window's upper end, is therefore no sign that it's stable. In the other limit, if its carbon can also become graphite with no barrier, which may be too easy, the precursor alone first goes on depositing at 575 °C in rev-vdW-DF2. Only bare C atoms and chains become graphite, so any other fragments can jam the face, and delay that by over 100 K. In rev-vdW-DF2 at 200 to 225 °C a dose converts or removes nearly all of the main solid in the one layer within reach, so with a deeper reach it might go on.", "rev-vdW-DF2": 0.0, "r²SCAN+rVV10": 0.0, "optB88-vdW": 0.0, "RPBE": 0.0}, {"member": "HfF4", "note": "In rev-vdW-DF2 HfF4's dose is over 10,000 times its vapour pressure at 50 to 225 °C, so it would probably just condense there. The model doesn't let it, so any growth there may be false.", "rev-vdW-DF2": 0.0, "optB88-vdW": 0.0, "RPBE": 0.0}, {"member": "HfI4", "note": "With shared crowding, 0 K. At 525 to 600 °C in rev-vdW-DF2; 450 to 575 °C in optB88-vdW the deposit's ratio of Si to Hf is over an eighth off 1, so some or all of it is another silicide or the metal, though it counts as HfSi. ", "RPBE": 0.0}]}]}